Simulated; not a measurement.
{"material": "I-42m Cu₂HgGeS₄(110) on R-3m RbSmO₂(10-14)", "family": "junctions of semiconductors and insulators", "design": {"substrate": "RbSmO2", "film": "Cu2HgGeS4", "fit": 1}, "method": "One abrupt interface between two stoichiometric slabs in vacuum, at 0 K, with the film strained to the substrate. Indices are on the axes of each space group's standard setting. Each crystal was relaxed beforehand in r²SCAN+rVV10 in VASP. The learned potential PET-MAD ranked its faces and endings, and with D3 chose the arrangement, and but for magnetic metals and some other magnets set the film's thinning and inner displacements and each slab's far face, which DFT holds as they are. r²SCAN+rVV10 in our DFT code (PAW, 480 eV, dipole correction) relaxed up to 6 Å on each side of the interface, and the same atoms of each slab alone, for up to three pairs of endings. The values are those of the pair with the highest work of separation less the cost of its two cuts, which is the potential's less what the bare slabs gain in DFT. Band edges are those of the unstrained bulk crystals in HSE06, plus any spin–orbit shift from r²SCAN in VASP, lined up by the atoms' potentials in each slab's middle, and followed to the interface along any field there.", "check_against_measurements": {"summary": "The valence offsets were compared with published measurements on 103 pairs, whatever face was measured, and the conduction offsets on 40, many of them derived from measured gaps. They were 0.91 and 0.93 eV off (root mean square). Half of the valence offsets were within 0.38 eV, but 19 missed by over 1 eV, and the worst by 3.9 eV. Sorted afterwards, those with a face that is said to be made neutral by a partly filled plane, or with a warning of a field, did no better than predicting no change, and those with a gap of over 6 eV were about 1.2 eV off. The work and the dipole are unchecked. About a fifth of the library was added after this comparison: most of its magnets, ordered alloys and semimetals, every crystal of over 24 atoms, and those with Pr, Nd or a noble gas.", "properties": {"valence offset": {"bar": "missed, with a mean error in a change of 0.92 eV, against a bar of 0.35 and 1.76 for predicting no change", "least_change_taken_as_resolved": "0.95 eV"}, "conduction offset": {"bar": "missed, with a mean error in a change of 0.70 eV, against a bar of 0.35 and 1.42 for predicting no change", "least_change_taken_as_resolved": "0.95 eV"}}}, "known_limit": "Where our DFT code holds a lanthanide's 4f shell in the core, it uses pslibrary's PAW files with an added f projector. That projector was set by agreement with VASP, so a repeat in VASP isn't wholly independent. Our DFT code often warns that a k-mesh, which is shifted off Γ, lacks the crystal's symmetry. For 107 bulk crystals with that warning, the HSE06 gaps were within 0.1 eV of VASP's. Its effect on the slabs is untested.", "warnings": ["Spin–orbit coupling may close or invert Cu₂HgGeS₄'s gap, which these edges don't allow for, so they may be out by a few tenths of an eV.", "The 4f electrons of Sm are held in the core, as for a trivalent atom, by pslibrary's PAW files with an added f projector that was set by agreement with VASP.", "Nothing tests how far the two crystals would react in time, or whether this interface could be grown. Other faces, endings or oxygen contents can give very different values."], "caution": "Some of these results are doubtful; see the notes after them.", "substrate": {"formula": "RbSmO2", "space_group": "R-3m", "lattice_lengths_A": [3.572, 3.572, 19.51], "face": "(10-14)", "cells_in_the_ending": 1, "outer_planes_before_relaxing": "RbSmO, O at 0.5 Å, RbSmO at 2.8 Å", "on_the_relaxed_bare_face": "each element's outermost atom lies at a depth of 0.0 Å for Rb, 0.2 Å for O and 0.4 Å for Sm", "hse06_gap_eV": 4.88, "r2scan_rvv10_gap_without_spin_orbit_coupling_eV": 3.89, "spin_orbit_coupling_included": true, "bare_ionisation_energy_eV": 4.72, "bare_electron_affinity_eV": -0.17}, "film": {"formula": "Cu2HgGeS4", "space_group": "I-42m", "lattice_lengths_A": [5.491, 5.491, 10.44], "face": "(110)", "cells_in_the_ending": 1, "outer_planes_before_relaxing": "CuS, HgGeS₂ at 1.9 Å (the cut goes through a plane of Cu₂S₂, and leaves it partly filled, with CuS)", "on_the_relaxed_bare_face": "each element's outermost atom lies at a depth of 0.0 Å for S, 0.8 Å for Cu, 1.9 Å for Ge and 2.4 Å for Hg", "note": "The lattice lengths are the unstrained crystal's, and the bare levels the strained film's.", "hse06_gap_eV": 1.08, "r2scan_rvv10_gap_without_spin_orbit_coupling_eV": 0.31, "spin_orbit_coupling_included": true, "bare_ionisation_energy_eV": 6.08, "bare_electron_affinity_eV": 5.0}, "fit": "2 cells of Cu₂HgGeS₄(110) on 3 of RbSmO₂(10-14), with [1-10] along [20-2-1], in 82.5 Å² and 180 atoms; the film is strained by +2.6% and −0.8% in the plane and −1.0% along its normal", "values": {"valence_offset_eV": 0.91, "conduction_offset_eV": -2.89, "work_of_separation_J_per_m2": 0.58, "shortest_distance_across_A": 1.88, "interface_dipole_eV": 2.27, "alignment": "straddling (type I), with the lower conduction edge in Cu₂HgGeS₄ and the higher valence edge in Cu₂HgGeS₄"}, "standard_errors": {}, "definitions": {"valence_offset_eV": "The film's valence edge less the substrate's.", "conduction_offset_eV": "The film's conduction edge less the substrate's.", "work_of_separation_J_per_m2": "The energy to part the interface into two relaxed slabs, with the film still strained.", "shortest_distance_across_A": "The shortest distance between an atom of the substrate and one of the film.", "interface_dipole_eV": "How far joining raises the film's levels against the substrate's, from where a common vacuum level puts them."}, "search": ["the learned potential PET-MAD, with D3's dispersion, relaxed 32 placings, and has a work of separation of 0.64 J/m² for this one", "RbSmO₂ ends, before relaxing and in one cell of its face, in RbSmO, O at 0.5 Å, RbSmO at 2.8 Å", "Cu₂HgGeS₄ ends, before relaxing and in one cell of its face, in CuS, HgGeS₂ at 1.9 Å (the cut goes through a plane of Cu₂S₂, and leaves it partly filled, with CuS)", "the potential has no spin, and was given Y in place of Sm"], "other_endings": [], "bonding": "shortest distance across 1.88 Å (Cu–O, the film's atom first); contacts within 1.17 times their covalent radii and 0.7 Å of both atoms' shortest: Cu–O 2.4 per nm² at 1.88 Å, S–Sm 1.2 per nm² at 2.82 Å, S–Rb 3.6 per nm² at 3.09–3.60 Å, Hg–Rb 1.2 per nm² at 3.98 Å", "structure": {"cell_A": [[0.0, 7.701, 0.0], [-10.716, 0.0, 0.0], [0.0, 0.0, 56.0]], "symbols": "O Rb Sm O O Rb Sm O O Rb Sm O O Rb Sm O O Rb Sm O O Rb Sm O O Rb Sm O O Rb Sm O O Rb Sm O O Rb Sm O O Rb Sm O O Rb Sm O O Rb Sm O O Rb Sm O O Rb Sm O O Rb Sm O O Rb Sm O O Rb Sm O O Rb Sm O O Rb Sm O O Rb Sm O Cu S Hg Ge S S S Cu Cu S Hg Ge S S S Cu Cu S Hg Ge S S S Cu Cu S Hg Ge S S S Cu Cu S Hg Ge S S S Cu Cu S Hg Ge S S S Cu Cu S Hg Ge S S S Cu Cu S Hg Ge S S S Cu Cu S Hg Ge S S S Cu Cu S Hg Ge S S S Cu Cu S Hg Ge S S S Cu Cu S Hg Ge S S S Cu", "substrate_atoms": 84, "positions_from_the_learned_potential_A": [[-5.36, 0.28, 7.77], [-7.14, 5.52, 7.51], [-7.15, 1.64, 8.01], [-5.36, 3.22, 8.11], [-7.14, 1.85, 10.16], [-5.35, 7.12, 10.38], [-5.36, 3.37, 10.37], [-7.14, 4.83, 10.65], [-5.36, 3.38, 12.68], [-7.14, 1.07, 12.92], [-7.14, 4.92, 12.92], [-5.36, 6.47, 13.16], [-3.57, 5.03, 15.3], [-5.36, 2.73, 15.54], [-5.36, 6.58, 15.54], [-7.14, 0.43, 15.78], [-5.36, 6.69, 17.91], [-7.14, 4.39, 18.15], [-7.14, 0.54, 18.15], [-5.36, 2.08, 18.39], [-3.55, 0.65, 20.37], [-5.3, 6.1, 20.73], [-5.34, 2.11, 20.67], [-7.16, 3.65, 20.9], [-5.39, 2.3, 22.88], [-6.87, 0.12, 23.58], [-7.09, 3.75, 23.1], [-5.37, 5.18, 23.24], [-1.79, 0.28, 7.77], [-3.56, 5.52, 7.51], [-3.58, 1.64, 8.01], [-1.79, 3.22, 8.11], [-3.57, 1.85, 10.16], [-1.78, 7.12, 10.38], [-1.79, 3.37, 10.37], [-3.57, 4.83, 10.65], [-1.79, 3.38, 12.68], [-3.57, 1.07, 12.92], [-3.57, 4.92, 12.92], [-1.79, 6.47, 13.16], [-0.0, 5.03, 15.3], [-1.79, 2.73, 15.54], [-1.79, 6.58, 15.54], [-3.57, 0.43, 15.78], [-1.79, 6.69, 17.91], [-3.57, 4.39, 18.15], [-3.57, 0.54, 18.15], [-1.79, 2.08, 18.39], [-0.02, 0.63, 20.41], [-1.84, 6.02, 20.73], [-1.8, 2.08, 20.69], [-3.53, 3.55, 20.88], [-1.75, 2.17, 23.2], [-3.54, 6.83, 24.79], [-3.65, 3.79, 23.09], [-1.78, 5.08, 23.27], [-8.93, 0.28, 7.77], [-10.71, 5.52, 7.51], [-0.0, 1.64, 8.01], [-8.93, 3.22, 8.11], [-0.0, 1.85, 10.16], [-8.93, 7.12, 10.38], [-8.93, 3.37, 10.37], [-0.0, 4.83, 10.65], [-8.93, 3.38, 12.68], [-10.72, 1.07, 12.92], [-10.72, 4.92, 12.92], [-8.93, 6.47, 13.16], [-7.14, 5.03, 15.3], [-8.93, 2.73, 15.54], [-8.93, 6.58, 15.54], [-10.72, 0.43, 15.78], [-8.93, 6.69, 17.91], [-10.72, 4.39, 18.15], [-10.72, 0.54, 18.15], [-8.93, 2.08, 18.39], [-7.14, 0.64, 20.4], [-8.89, 6.07, 20.84], [-8.92, 2.11, 20.7], [-0.03, 3.6, 20.98], [-8.9, 2.29, 22.89], [-0.17, 7.52, 23.36], [-10.71, 3.73, 23.16], [-8.92, 5.09, 23.64], [-2.75, 6.29, 47.68], [-4.21, 7.58, 48.49], [-0.32, 0.1, 46.11], [-10.65, 3.68, 46.62], [-1.32, 5.49, 46.34], [-1.55, 2.11, 46.62], [-3.94, 7.58, 44.77], [-7.96, 5.62, 44.62], [-8.09, 1.81, 44.51], [-9.23, 7.55, 44.36], [-10.7, 3.72, 42.63], [-10.69, 7.57, 42.63], [-1.42, 1.61, 42.64], [-1.42, 5.84, 42.63], [-9.25, 7.58, 40.9], [-2.66, 5.65, 40.71], [-8.02, 5.65, 40.71], [-3.89, 7.58, 40.52], [-10.7, 7.57, 38.78], [-10.69, 3.72, 38.79], [-1.42, 5.46, 38.79], [-1.42, 1.99, 38.79], [-3.9, 7.58, 37.05], [-8.02, 5.65, 36.87], [-2.66, 5.65, 36.87], [-9.25, 7.58, 36.68], [-10.7, 3.72, 34.94], [-10.69, 7.57, 34.95], [-1.42, 1.61, 34.95], [-1.42, 5.84, 34.95], [-9.25, 7.58, 33.21], [-2.66, 5.65, 33.03], [-8.02, 5.65, 33.02], [-3.89, 7.58, 32.83], [-10.7, 7.57, 31.09], [-10.69, 3.72, 31.1], [-1.42, 5.46, 31.1], [-1.42, 1.99, 31.1], [-3.92, 7.58, 29.32], [-7.93, 5.63, 29.09], [-7.9, 1.81, 29.08], [-9.19, 7.58, 29.13], [-0.3, 3.8, 27.56], [-10.53, 7.59, 27.35], [-1.39, 1.57, 27.18], [-1.37, 5.96, 27.18], [-9.08, 0.06, 25.8], [-1.9, 2.12, 25.08], [-8.11, 2.44, 47.68], [-9.57, 3.73, 48.49], [-5.68, 3.95, 46.11], [-5.29, 7.53, 46.62], [-6.68, 1.64, 46.34], [-6.91, 5.96, 46.62], [-9.3, 3.73, 44.77], [-2.6, 1.77, 44.62], [-2.73, 5.66, 44.51], [-3.88, 3.7, 44.36], [-5.34, 7.57, 42.63], [-5.34, 3.72, 42.63], [-6.78, 5.46, 42.64], [-6.78, 1.99, 42.63], [-3.9, 3.73, 40.9], [-8.02, 1.8, 40.71], [-2.66, 1.8, 40.71], [-9.25, 3.73, 40.52], [-5.34, 3.72, 38.78], [-5.34, 7.57, 38.79], [-6.78, 1.61, 38.79], [-6.78, 5.84, 38.79], [-9.25, 3.73, 37.05], [-2.66, 1.8, 36.87], [-8.02, 1.8, 36.87], [-3.89, 3.73, 36.68], [-5.34, 7.57, 34.94], [-5.34, 3.72, 34.95], [-6.78, 5.46, 34.95], [-6.78, 1.99, 34.95], [-3.9, 3.73, 33.21], [-8.02, 1.8, 33.03], [-2.66, 1.8, 33.02], [-9.25, 3.73, 32.83], [-5.34, 3.72, 31.09], [-5.34, 7.57, 31.1], [-6.78, 1.61, 31.1], [-6.78, 5.84, 31.1], [-9.23, 3.71, 29.35], [-2.67, 1.83, 29.15], [-2.59, 5.68, 29.11], [-3.91, 3.77, 29.07], [-5.86, 7.6, 27.67], [-5.25, 3.66, 27.24], [-6.84, 5.38, 27.04], [-6.83, 2.07, 27.06], [-3.61, 3.65, 25.84], [-8.35, 5.59, 25.38]], "relaxed_positions_A": [[-5.36, 0.28, 7.77], [-7.14, 5.52, 7.51], [-7.15, 1.64, 8.01], [-5.36, 3.22, 8.11], [-7.14, 1.85, 10.16], [-5.35, 7.12, 10.38], [-5.36, 3.37, 10.37], [-7.14, 4.83, 10.65], [-5.36, 3.38, 12.68], [-7.14, 1.07, 12.92], [-7.14, 4.92, 12.92], [-5.36, 6.47, 13.16], [-3.57, 5.03, 15.3], [-5.36, 2.73, 15.54], [-5.36, 6.58, 15.54], [-7.14, 0.43, 15.78], [-5.36, 6.69, 17.91], [-7.14, 4.39, 18.15], [-7.14, 0.54, 18.15], [-5.36, 2.08, 18.39], [-3.55, 0.65, 20.47], [-5.32, 6.1, 20.76], [-5.35, 2.13, 20.77], [-7.16, 3.75, 21.02], [-5.38, 2.34, 23.05], [-6.96, 0.14, 23.6], [-7.09, 3.84, 23.29], [-5.38, 5.36, 23.35], [-1.79, 0.28, 7.77], [-3.56, 5.52, 7.51], [-3.58, 1.64, 8.01], [-1.79, 3.22, 8.11], [-3.57, 1.85, 10.16], [-1.78, 7.12, 10.38], [-1.79, 3.37, 10.37], [-3.57, 4.83, 10.65], [-1.79, 3.38, 12.68], [-3.57, 1.07, 12.92], [-3.57, 4.92, 12.92], [-1.79, 6.47, 13.16], [0.0, 5.03, 15.3], [-1.79, 2.73, 15.54], [-1.79, 6.58, 15.54], [-3.57, 0.43, 15.78], [-1.79, 6.69, 17.91], [-3.57, 4.39, 18.15], [-3.57, 0.54, 18.15], [-1.79, 2.08, 18.39], [-0.01, 0.64, 20.51], [-1.83, 6.06, 20.76], [-1.8, 2.12, 20.73], [-3.54, 3.66, 20.95], [-1.77, 2.28, 23.47], [-3.55, 7.14, 24.67], [-3.63, 3.93, 23.22], [-1.77, 5.29, 23.36], [-8.93, 0.28, 7.77], [-10.71, 5.52, 7.51], [-0.0, 1.64, 8.01], [-8.93, 3.22, 8.11], [-0.0, 1.85, 10.16], [-8.93, 7.12, 10.38], [-8.93, 3.37, 10.37], [-0.0, 4.83, 10.65], [-8.93, 3.38, 12.68], [-10.72, 1.07, 12.92], [-10.72, 4.92, 12.92], [-8.93, 6.47, 13.16], [-7.14, 5.03, 15.3], [-8.93, 2.73, 15.54], [-8.93, 6.58, 15.54], [-10.72, 0.43, 15.78], [-8.93, 6.69, 17.91], [-10.72, 4.39, 18.15], [-10.72, 0.54, 18.15], [-8.93, 2.08, 18.39], [-7.15, 0.63, 20.52], [-8.91, 6.09, 20.85], [-8.92, 2.16, 20.78], [-0.03, 3.71, 21.08], [-8.92, 2.34, 23.04], [-0.12, 7.66, 23.43], [-10.72, 3.86, 23.33], [-8.91, 5.25, 23.84], [-2.76, 6.39, 47.89], [-4.22, 7.69, 48.7], [-0.33, 0.2, 46.32], [-10.66, 3.78, 46.83], [-1.33, 5.59, 46.55], [-1.56, 2.22, 46.83], [-3.95, 7.69, 44.98], [-7.97, 5.73, 44.83], [-8.1, 1.91, 44.72], [-9.25, 7.65, 44.57], [-10.71, 3.82, 42.84], [-10.71, 7.68, 42.85], [-1.44, 1.71, 42.85], [-1.43, 5.94, 42.85], [-9.27, 7.68, 41.11], [-2.67, 5.75, 40.93], [-8.03, 5.76, 40.92], [-3.9, 7.68, 40.73], [-10.71, 7.67, 38.99], [-10.71, 3.83, 39.0], [-1.44, 5.56, 39.0], [-1.43, 2.09, 39.0], [-3.91, 7.68, 37.27], [-8.03, 5.75, 37.08], [-2.67, 5.76, 37.08], [-9.26, 7.68, 36.89], [-10.71, 3.82, 35.15], [-10.71, 7.68, 35.16], [-1.44, 1.71, 35.16], [-1.43, 5.94, 35.16], [-9.27, 7.68, 33.42], [-2.67, 5.75, 33.24], [-8.03, 5.76, 33.23], [-3.9, 7.68, 33.04], [-10.71, 7.67, 31.3], [-10.71, 3.83, 31.31], [-1.44, 5.56, 31.31], [-1.43, 2.09, 31.31], [-3.94, 7.69, 29.52], [-7.96, 5.73, 29.31], [-7.93, 1.93, 29.3], [-9.2, 7.69, 29.34], [-0.34, 3.94, 27.73], [-10.53, 7.71, 27.55], [-1.4, 1.69, 27.41], [-1.4, 6.11, 27.38], [-9.1, 0.18, 25.98], [-1.9, 2.25, 25.34], [-8.12, 2.54, 47.89], [-9.58, 3.84, 48.7], [-5.69, 4.06, 46.32], [-5.3, 7.63, 46.83], [-6.69, 1.74, 46.55], [-6.92, 6.07, 46.83], [-9.31, 3.84, 44.98], [-2.61, 1.88, 44.83], [-2.75, 5.77, 44.72], [-3.89, 3.8, 44.57], [-5.35, 7.67, 42.84], [-5.35, 3.83, 42.85], [-6.79, 5.56, 42.85], [-6.79, 2.09, 42.85], [-3.91, 3.83, 41.11], [-8.03, 1.9, 40.93], [-2.67, 1.91, 40.92], [-9.26, 3.83, 40.73], [-5.35, 3.82, 38.99], [-5.35, 7.68, 39.0], [-6.79, 1.71, 39.0], [-6.79, 5.94, 39.0], [-9.27, 3.83, 37.27], [-2.67, 1.9, 37.08], [-8.03, 1.91, 37.08], [-3.9, 3.83, 36.89], [-5.35, 7.67, 35.15], [-5.35, 3.83, 35.16], [-6.79, 5.56, 35.16], [-6.79, 2.09, 35.16], [-3.91, 3.83, 33.42], [-8.03, 1.9, 33.24], [-2.67, 1.91, 33.23], [-9.26, 3.83, 33.04], [-5.35, 3.82, 31.3], [-5.35, 7.68, 31.31], [-6.79, 1.71, 31.31], [-6.79, 5.94, 31.31], [-9.26, 3.82, 29.54], [-2.69, 1.93, 29.36], [-2.59, 5.81, 29.32], [-3.9, 3.89, 29.29], [-5.9, 7.63, 27.84], [-5.22, 3.78, 27.46], [-6.9, 5.45, 27.25], [-6.78, 2.17, 27.31], [-3.61, 3.85, 26.04], [-8.37, 5.73, 25.58]], "largest_force_eV_per_A": 0.043}, "notes_on_the_results": {"warnings": ["Cu₂HgGeS₄'s bare levels, and so the dipole, are those of its partly filled plane, and may be far from a real surface's. So may the line-up, where the crystals hardly bond.", "The joined cell has rearranged, moving an atom of Rb in RbSmO₂ by 1.4 Å, and another search could end elsewhere."]}, "run_times": ["structure search with the learned potential PET-MAD and D3 (180 atoms): 480 s on 16 vCPUs (AMD EPYC).", "r²SCAN+rVV10 potentials and edges of a bulk crystal in our DFT code, 2 runs (4 to 8 atoms): 6 s each on 16 vCPUs (AMD EPYC, Intel Xeon).", "HSE06 band edges of a bulk crystal in our DFT code (4 atoms): 40 s on 16 vCPUs (AMD EPYC).", "HSE06 band edges of a bulk crystal in our DFT code (8 atoms): 14 s on 16 vCPUs (AMD EPYC).", "r²SCAN+rVV10 relaxation of a slab in our DFT code, 3 runs (84 to 180 atoms): 107 to 1,637 s each on 16 vCPUs (AMD EPYC).", "r²SCAN+rVV10 single point of a slab in our DFT code, 3 runs (84 to 180 atoms): 42 to 556 s each on 16 vCPUs (AMD EPYC, Intel Xeon)."]}